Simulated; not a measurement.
{"series": "Adsorption of the compounds SiX4 on a free monolayer of WSe₂", "what_changes": "the ligands", "about": "These values are gathered from the members' own records, and the series may have further members that aren't given here. A pair of members is compared in the methods that have both. The methods disagree on it if two put it in opposite orders, each by more than any stated margin, and it's otherwise too close to tell if one is within that margin. Signs are counted likewise. A percentage is null where the mean size is within the margin. Agreement between methods doesn't show that they're right.", "quantities": [{"quantity": "adsorption energy, in eV", "methods_and_checks": ["Plane-wave PAW DFT, with one adsorbate in a periodic slab's cell. A learned potential proposed the poses, r²SCAN+rVV10 relaxed the best, and the other functionals took its lowest structure, which they relaxed again on metals and left as it was elsewhere, so another form may be lower in them. Each value is for the lowest structure found in which the adsorbate stays whole, counted from the clean slab and the free adsorbate, and is negative for binding. A member that reacted in every start, or in effect in its lowest structure, is missing. Reactions weren't searched for and no barrier was calculated, so a member with no remark on a lower product may be only metastable too. Members can also differ in their cell, as each one's coverage shows, and unlike surfaces in their slab's thickness and in how fully they're ended."], "members": [{"member": "SiH4", "note": "0.7 per nm²; no bond to the surface; its class is unchecked against measurements", "r²SCAN+rVV10": -0.18, "rev-vdW-DF2": -0.18, "RPBE-D3": -0.23, "HSE06-D3": -0.33, "ωB97M-V": -0.23}, {"member": "SiF4", "note": "0.7 per nm²; no bond to the surface; its class is unchecked against measurements", "r²SCAN+rVV10": -0.25, "rev-vdW-DF2": -0.19, "RPBE-D3": -0.25, "HSE06-D3": -0.34, "ωB97M-V": -0.26}, {"member": "SiCl4", "note": "0.7 per nm²; no bond to the surface; its class is unchecked against measurements", "r²SCAN+rVV10": -0.38, "rev-vdW-DF2": -0.35, "RPBE-D3": -0.46, "HSE06-D3": -0.67, "ωB97M-V": -0.48}, {"member": "SiMe4", "note": "0.7 per nm²; no bond to the surface; its class is unchecked against measurements", "r²SCAN+rVV10": -0.35, "rev-vdW-DF2": -0.33, "RPBE-D3": -0.46, "HSE06-D3": -0.58, "ωB97M-V": -0.43}, {"member": "Si(OEt)4", "note": "0.7 per nm²; no bond to the surface; its class is unchecked against measurements", "r²SCAN+rVV10": -0.71, "rev-vdW-DF2": -0.65, "RPBE-D3": -0.83, "HSE06-D3": -1.08, "ωB97M-V": -0.87}], "agreement": {"margin": 0.05, "all methods": {"on_each_member's_sign": {"agree": 5, "disagree": 0}, "on_each_pair's_order": {"agree": 8, "disagree": 0, "too_close_to_tell": 2}}, "rev-vdW-DF2 against r²SCAN+rVV10": {"on_each_member's_sign": {"agree": 5, "disagree": 0}, "on_each_pair's_order": {"agree": 8, "disagree": 0, "too_close_to_tell": 2}, "mean_difference": 0.034, "mean_absolute_difference_as_percent_of_the_mean_size": 9.1, "mean_absolute_difference_in_changes_between_members_as_percent_of_their_mean_size": 13.4}, "RPBE-D3 against r²SCAN+rVV10": {"on_each_member's_sign": {"agree": 5, "disagree": 0}, "on_each_pair's_order": {"agree": 8, "disagree": 0, "too_close_to_tell": 2}, "mean_difference": -0.072, "mean_absolute_difference_as_percent_of_the_mean_size": 19.3, "mean_absolute_difference_in_changes_between_members_as_percent_of_their_mean_size": 25.2}, "HSE06-D3 against r²SCAN+rVV10": {"on_each_member's_sign": {"agree": 5, "disagree": 0}, "on_each_pair's_order": {"agree": 8, "disagree": 0, "too_close_to_tell": 2}, "mean_difference": -0.226, "mean_absolute_difference_as_percent_of_the_mean_size": 60.4, "mean_absolute_difference_in_changes_between_members_as_percent_of_their_mean_size": 58.8}, "ωB97M-V against r²SCAN+rVV10": {"on_each_member's_sign": {"agree": 5, "disagree": 0}, "on_each_pair's_order": {"agree": 8, "disagree": 0, "too_close_to_tell": 2}, "mean_difference": -0.08, "mean_absolute_difference_as_percent_of_the_mean_size": 21.4, "mean_absolute_difference_in_changes_between_members_as_percent_of_their_mean_size": 29.4}}}]}